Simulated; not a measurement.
{"material": "F-43m InP(100) on P6₃mc BeO(10-10)", "family": "junctions of semiconductors and insulators", "design": {"substrate": "BeO", "film": "InP", "fit": 1}, "method": "One abrupt interface between two stoichiometric slabs in vacuum, at 0 K, with the film strained to the substrate. Indices are on the axes of each space group's standard setting. Each crystal was relaxed beforehand in r²SCAN+rVV10 in VASP. The learned potential PET-MAD ranked its faces and endings, and with D3 chose the arrangement, and but for magnetic metals and some other magnets set the film's thinning and inner displacements and each slab's far face, which DFT holds as they are. r²SCAN+rVV10 in our DFT code (PAW, 480 eV, dipole correction) relaxed up to 6 Å on each side of the interface, and the same atoms of each slab alone, for up to three pairs of endings. The values are those of the pair with the highest work of separation less the cost of its two cuts, which is the potential's less what the bare slabs gain in DFT. A further search with PET-MAD and D3 then tried the film's other turns and mirror images, with the endings that had ranked first. The best placing of each was relaxed in the same way. They're ranked against single points of the first search's leading pair on that build, whose relaxed bare substrate they use where they share it. Another orientation is ranked by its joined cell's energy, as far as that holds with and without the change in the bare film's. A lead of under 0.05 J/m² counts as a tie, or under 0.2 where a cell has rearranged. Band edges are those of the unstrained bulk crystals in HSE06, plus any spin–orbit shift, lined up by the atoms' potentials in each slab's middle, and followed to the interface along any field there. The spin–orbit shifts of InP are from r²SCAN in VASP.", "check_against_measurements": {"summary": "The valence offsets were compared with published measurements on 103 pairs, whatever face was measured, and the conduction offsets on 40, many of them derived from measured gaps. They were 0.91 and 0.93 eV off (root mean square). Half of the valence offsets were within 0.38 eV, but 19 missed by over 1 eV, and the worst by 3.9 eV. Sorted afterwards, those with a face that is said to be made neutral by a partly filled plane, or with a warning of a field, did no better than predicting no change, and those with a gap of over 6 eV were about 1.2 eV off. The work and the dipole are unchecked. About a fifth of the library was added after this comparison: most of its magnets, ordered alloys and semimetals, every crystal of over 24 atoms, and those with Pr, Nd or a noble gas.", "properties": {"valence offset": {"bar": "missed, with a mean error in a change of 0.92 eV, against a bar of 0.35 and 1.76 for predicting no change", "least_change_taken_as_resolved": "0.95 eV"}, "conduction offset": {"bar": "missed, with a mean error in a change of 0.70 eV, against a bar of 0.35 and 1.42 for predicting no change", "least_change_taken_as_resolved": "0.95 eV"}}}, "known_limit": "Our DFT code often warns that a k-mesh, which is shifted off Γ, lacks the crystal's symmetry. For 107 bulk crystals with that warning, the HSE06 gaps were within 0.1 eV of VASP's. Its effect on the slabs is untested.", "warnings": ["Nothing tests how far the two crystals would react in time, or whether this interface could be grown. Other faces, endings or oxygen contents can give very different values."], "caution": "Some of these results are doubtful; see the notes after them.", "substrate": {"formula": "BeO", "space_group": "P6_3mc", "lattice_lengths_A": [2.689, 2.689, 4.366], "face": "(10-10)", "cells_in_the_ending": 1, "outer_planes_before_relaxing": "BeO, BeO at 0.8 Å, BeO at 2.3 Å", "on_the_relaxed_bare_face": "each element's outermost atom lies at a depth of 0.0 Å for O and 0.2 Å for Be", "hse06_gap_eV": 9.59, "r2scan_rvv10_gap_without_spin_orbit_coupling_eV": 8.52, "spin_orbit_coupling_included": false, "bare_ionisation_energy_eV": 8.45, "bare_electron_affinity_eV": -1.15}, "film": {"formula": "InP", "space_group": "F-43m", "lattice_lengths_A": [5.886, 5.886, 5.886], "face": "(100)", "cells_in_the_ending": 2, "outer_planes_before_relaxing": "In, P₂ at 1.5 Å, In₂ at 2.9 Å", "on_the_relaxed_bare_face": "each element's outermost atom lies at a depth of 0.0 Å for In and 0.2 Å for P", "note": "The lattice lengths are the unstrained crystal's, and the bare levels the strained film's.", "hse06_gap_eV": 1.38, "r2scan_rvv10_gap_without_spin_orbit_coupling_eV": 1.06, "spin_orbit_coupling_included": true, "bare_ionisation_energy_eV": null, "bare_electron_affinity_eV": null}, "fit": "4 cells of InP(100) on 6 of BeO(10-10), in 70.4 Å² and 232 atoms; the film is strained by +4.9% and −3.1% in the plane and −1.1% along its normal", "values": {"valence_offset_eV": 3.4, "conduction_offset_eV": -4.81, "work_of_separation_J_per_m2": null, "shortest_distance_across_A": 2.21, "interface_dipole_eV": null, "alignment": "straddling (type I), with the lower conduction edge in InP and the higher valence edge in InP"}, "standard_errors": {}, "definitions": {"valence_offset_eV": "The film's valence edge less the substrate's.", "conduction_offset_eV": "The film's conduction edge less the substrate's.", "work_of_separation_J_per_m2": "The energy to part the interface into two relaxed slabs, with the film still strained.", "shortest_distance_across_A": "The shortest distance between an atom of the substrate and one of the film.", "interface_dipole_eV": "How far joining raises the film's levels against the substrate's, from where a common vacuum level puts them."}, "search": ["BeO ends, before relaxing and in one cell of its face, in BeO, BeO at 0.8 Å, BeO at 2.3 Å", "InP(100) is made neutral by a partly filled outer plane, and ends, before relaxing and in 2 cells of its face, in In, P₂ at 1.5 Å, In₂ at 2.9 Å"], "other_endings": null, "bonding": "shortest distance across 2.21 Å (In–O, the film's atom first); contacts within 1.17 times their covalent radii and 0.7 Å of both atoms' shortest: In–O 4.3 per nm² at 2.21–2.37 Å, In–Be 1.4 per nm² at 2.78 Å", "structure": {"cell_A": [[8.066, 0.0, 0.0], [0.0, 8.732, 0.0], [0.0, 0.0, 51.2]], "symbols": "Be O Be O Be O Be O Be O Be O Be O Be O Be O Be O Be O Be O Be O Be O Be O Be O Be O Be O Be O Be O Be O Be O Be O Be O Be O Be O Be O Be O Be O Be O Be O Be O Be O Be O Be O Be O Be O Be O Be O Be O Be O Be O Be O Be O Be O Be O Be O Be O Be O Be O Be O Be O Be O Be O Be O Be O Be O Be O Be O Be O Be O Be O Be O Be O Be O Be O Be O Be O Be O Be O Be O Be O Be O Be O Be O Be O Be O Be O Be O Be O Be O Be O Be O Be O In P P In In P P In In P P In In P P In In P P In In P P In In P P In In P P In In P P In In P P In In P P In In P P In In P P In In P P In In P P In In P P In", "substrate_atoms": 168, "positions_from_the_learned_potential_A": [[2.69, 4.23, 6.88], [2.69, 2.74, 6.66], [1.34, 2.2, 7.3], [1.34, 0.54, 7.36], [1.34, 4.35, 8.99], [1.34, 2.72, 8.95], [2.69, 2.19, 9.71], [2.69, 0.54, 9.71], [2.69, 4.37, 11.27], [2.69, 2.72, 11.27], [1.34, 2.18, 12.04], [1.34, 0.53, 12.04], [1.34, 4.37, 13.6], [1.34, 2.72, 13.6], [2.69, 2.18, 14.37], [2.69, 0.53, 14.37], [2.69, 4.37, 15.92], [2.69, 2.72, 15.92], [1.34, 2.18, 16.7], [1.34, 0.53, 16.7], [1.34, 4.37, 18.25], [1.34, 2.72, 18.27], [0.01, 2.17, 19.01], [8.05, 0.54, 19.03], [2.71, 4.38, 20.59], [2.68, 2.72, 20.63], [1.35, 2.06, 21.32], [1.35, 0.53, 21.26], [2.69, 8.59, 6.88], [2.69, 7.11, 6.66], [1.34, 6.56, 7.3], [1.34, 4.9, 7.36], [1.34, 8.72, 8.99], [1.34, 7.09, 8.95], [2.69, 6.56, 9.71], [2.69, 4.9, 9.71], [2.69, 8.73, 11.27], [2.69, 7.08, 11.27], [1.34, 6.55, 12.04], [1.34, 4.9, 12.04], [1.34, 8.73, 13.6], [1.34, 7.08, 13.6], [2.69, 6.55, 14.37], [2.69, 4.9, 14.37], [2.69, 8.73, 15.92], [2.69, 7.08, 15.92], [1.34, 6.55, 16.7], [1.34, 4.9, 16.7], [1.34, 0.01, 18.26], [1.34, 7.09, 18.27], [0.0, 6.54, 19.01], [0.01, 4.9, 19.02], [2.68, 0.01, 20.65], [2.71, 7.1, 20.62], [1.35, 6.56, 21.29], [1.35, 4.95, 21.29], [5.38, 4.23, 6.88], [5.38, 2.74, 6.66], [4.03, 2.2, 7.3], [4.03, 0.54, 7.36], [4.03, 4.35, 8.99], [4.03, 2.72, 8.95], [5.38, 2.19, 9.71], [5.38, 0.54, 9.71], [5.38, 4.37, 11.27], [5.38, 2.72, 11.27], [4.03, 2.18, 12.04], [4.03, 0.53, 12.04], [4.03, 4.37, 13.6], [4.03, 2.72, 13.6], [5.38, 2.18, 14.37], [5.38, 0.53, 14.37], [5.38, 4.37, 15.92], [5.38, 2.72, 15.92], [4.03, 2.18, 16.7], [4.03, 0.53, 16.7], [4.03, 4.37, 18.25], [4.02, 2.72, 18.26], [2.68, 2.17, 19.0], [2.71, 0.54, 19.03], [5.38, 4.39, 20.65], [5.38, 2.73, 20.56], [4.04, 2.11, 21.1], [4.08, 0.58, 21.34], [5.38, 8.59, 6.88], [5.38, 7.11, 6.66], [4.03, 6.56, 7.3], [4.03, 4.9, 7.36], [4.03, 8.72, 8.99], [4.03, 7.09, 8.95], [5.38, 6.56, 9.71], [5.38, 4.9, 9.71], [5.38, 8.73, 11.27], [5.38, 7.08, 11.27], [4.03, 6.55, 12.04], [4.03, 4.9, 12.04], [4.03, 8.73, 13.6], [4.03, 7.08, 13.6], [5.38, 6.55, 14.37], [5.38, 4.9, 14.37], [5.38, 8.73, 15.92], [5.38, 7.08, 15.92], [4.03, 6.55, 16.7], [4.03, 4.9, 16.7], [4.02, 0.0, 18.24], [4.03, 7.08, 18.26], [2.68, 6.54, 19.0], [2.68, 4.9, 19.01], [5.38, 0.0, 20.51], [5.38, 7.1, 20.56], [4.05, 6.42, 21.13], [4.02, 4.92, 21.29], [8.06, 4.23, 6.88], [8.06, 2.74, 6.66], [6.72, 2.2, 7.3], [6.72, 0.54, 7.36], [6.72, 4.35, 8.99], [6.72, 2.72, 8.95], [8.07, 2.19, 9.71], [8.07, 0.54, 9.71], [8.07, 4.37, 11.27], [8.07, 2.72, 11.27], [6.72, 2.18, 12.04], [6.72, 0.53, 12.04], [6.72, 4.37, 13.6], [6.72, 2.72, 13.6], [8.07, 2.18, 14.37], [8.07, 0.53, 14.37], [8.07, 4.37, 15.92], [8.07, 2.72, 15.92], [6.72, 2.18, 16.7], [6.72, 0.53, 16.7], [6.72, 4.38, 18.25], [6.73, 2.72, 18.26], [5.38, 2.19, 18.96], [5.38, 0.54, 19.0], [8.04, 4.38, 20.59], [0.01, 2.72, 20.64], [6.72, 2.12, 21.12], [6.68, 0.58, 21.33], [8.06, 8.59, 6.88], [8.06, 7.11, 6.66], [6.72, 6.56, 7.3], [6.72, 4.9, 7.36], [6.72, 8.72, 8.99], [6.72, 7.09, 8.95], [8.07, 6.56, 9.71], [8.07, 4.9, 9.71], [8.07, 8.73, 11.27], [8.07, 7.08, 11.27], [6.72, 6.55, 12.04], [6.72, 4.9, 12.04], [6.72, 8.73, 13.6], [6.72, 7.08, 13.6], [8.07, 6.55, 14.37], [8.07, 4.9, 14.37], [8.07, 8.73, 15.92], [8.07, 7.08, 15.92], [6.72, 6.55, 16.7], [6.72, 4.9, 16.7], [6.73, 0.0, 18.24], [6.73, 7.09, 18.26], [5.38, 6.52, 18.96], [5.38, 4.9, 19.01], [0.01, 0.01, 20.65], [8.05, 7.1, 20.64], [6.7, 6.42, 21.16], [6.73, 4.92, 21.28], [1.41, 0.35, 44.54], [3.78, 0.36, 44.29], [7.11, 0.36, 44.29], [7.45, 6.9, 42.82], [7.45, 2.54, 42.82], [5.44, 2.55, 41.27], [5.44, 6.89, 41.27], [1.4, 0.35, 39.91], [5.44, 0.35, 39.91], [3.42, 0.35, 38.37], [7.45, 0.35, 38.37], [7.45, 6.9, 36.99], [7.45, 2.54, 36.99], [5.44, 2.54, 35.46], [5.44, 6.9, 35.46], [1.4, 0.35, 34.08], [5.44, 0.35, 34.08], [3.42, 0.35, 32.55], [7.45, 0.35, 32.55], [7.45, 6.9, 31.17], [7.45, 2.54, 31.17], [5.44, 2.54, 29.64], [5.44, 6.9, 29.64], [1.4, 0.35, 28.26], [5.44, 0.35, 28.26], [3.42, 0.34, 26.75], [7.45, 0.35, 26.75], [7.44, 6.92, 25.31], [3.44, 6.91, 25.31], [5.43, 2.77, 23.81], [5.44, 6.75, 23.76], [5.4, 0.39, 23.23], [5.44, 4.71, 44.54], [7.81, 4.72, 44.29], [3.07, 4.72, 44.29], [3.42, 2.54, 42.82], [3.42, 6.9, 42.82], [1.4, 6.91, 41.27], [1.4, 2.53, 41.27], [5.44, 4.72, 39.91], [1.4, 4.72, 39.91], [7.45, 4.72, 38.37], [3.42, 4.72, 38.37], [3.42, 2.54, 36.99], [3.42, 6.9, 36.99], [1.4, 6.9, 35.46], [1.4, 2.54, 35.46], [5.44, 4.72, 34.08], [1.4, 4.72, 34.08], [7.45, 4.72, 32.55], [3.42, 4.72, 32.55], [3.42, 2.54, 31.17], [3.42, 6.9, 31.17], [1.4, 6.9, 29.64], [1.4, 2.54, 29.64], [5.44, 4.72, 28.26], [1.4, 4.72, 28.26], [7.46, 4.73, 26.73], [3.41, 4.72, 26.74], [3.44, 2.52, 25.34], [7.43, 2.52, 25.34], [1.41, 7.1, 23.75], [1.4, 2.32, 23.78], [1.42, 4.7, 23.44]], "relaxed_positions_A": [[2.69, 4.23, 6.88], [2.69, 2.74, 6.66], [1.34, 2.2, 7.3], [1.34, 0.54, 7.36], [1.34, 4.35, 8.99], [1.34, 2.72, 8.95], [2.69, 2.19, 9.71], [2.69, 0.54, 9.71], [2.69, 4.37, 11.27], [2.69, 2.72, 11.27], [1.34, 2.18, 12.04], [1.34, 0.53, 12.04], [1.34, 4.37, 13.6], [1.34, 2.72, 13.6], [2.69, 2.18, 14.37], [2.69, 0.53, 14.37], [2.69, 4.37, 15.92], [2.69, 2.72, 15.92], [1.34, 2.18, 16.7], [1.34, 0.53, 16.7], [1.34, 4.37, 18.26], [1.34, 2.71, 18.27], [0.01, 2.17, 19.03], [8.05, 0.53, 19.03], [2.71, 4.38, 20.62], [2.69, 2.72, 20.64], [1.35, 2.06, 21.35], [1.34, 0.53, 21.26], [2.69, 8.59, 6.88], [2.69, 7.11, 6.66], [1.34, 6.56, 7.3], [1.34, 4.9, 7.36], [1.34, 8.72, 8.99], [1.34, 7.09, 8.95], [2.69, 6.56, 9.71], [2.69, 4.9, 9.71], [2.69, 8.73, 11.27], [2.69, 7.08, 11.27], [1.34, 6.55, 12.04], [1.34, 4.9, 12.04], [1.34, 8.73, 13.6], [1.34, 7.08, 13.6], [2.69, 6.55, 14.37], [2.69, 4.9, 14.37], [2.69, 8.73, 15.92], [2.69, 7.08, 15.92], [1.34, 6.55, 16.7], [1.34, 4.9, 16.7], [1.34, 0.01, 18.28], [1.34, 7.09, 18.27], [0.0, 6.54, 19.03], [0.01, 4.9, 19.02], [2.68, 0.01, 20.67], [2.71, 7.09, 20.63], [1.35, 6.55, 21.31], [1.35, 4.95, 21.3], [5.38, 4.23, 6.88], [5.38, 2.74, 6.66], [4.03, 2.2, 7.3], [4.03, 0.54, 7.36], [4.03, 4.35, 8.99], [4.03, 2.72, 8.95], [5.38, 2.19, 9.71], [5.38, 0.54, 9.71], [5.38, 4.37, 11.27], [5.38, 2.72, 11.27], [4.03, 2.18, 12.04], [4.03, 0.53, 12.04], [4.03, 4.37, 13.6], [4.03, 2.72, 13.6], [5.38, 2.18, 14.37], [5.38, 0.53, 14.37], [5.38, 4.37, 15.92], [5.38, 2.72, 15.92], [4.03, 2.18, 16.7], [4.03, 0.53, 16.7], [4.03, 4.37, 18.26], [4.02, 2.72, 18.26], [2.68, 2.17, 19.02], [2.71, 0.53, 19.03], [5.38, 4.38, 20.67], [5.38, 2.72, 20.56], [4.04, 2.11, 21.15], [4.07, 0.57, 21.35], [5.38, 8.59, 6.88], [5.38, 7.11, 6.66], [4.03, 6.56, 7.3], [4.03, 4.9, 7.36], [4.03, 8.72, 8.99], [4.03, 7.09, 8.95], [5.38, 6.56, 9.71], [5.38, 4.9, 9.71], [5.38, 8.73, 11.27], [5.38, 7.08, 11.27], [4.03, 6.55, 12.04], [4.03, 4.9, 12.04], [4.03, 8.73, 13.6], [4.03, 7.08, 13.6], [5.38, 6.55, 14.37], [5.38, 4.9, 14.37], [5.38, 8.73, 15.92], [5.38, 7.08, 15.92], [4.03, 6.55, 16.7], [4.03, 4.9, 16.7], [4.02, 0.0, 18.25], [4.03, 7.08, 18.25], [2.68, 6.54, 19.02], [2.68, 4.9, 19.02], [5.38, 0.01, 20.54], [5.38, 7.09, 20.56], [4.06, 6.42, 21.17], [4.02, 4.92, 21.29], [8.06, 4.23, 6.88], [8.06, 2.74, 6.66], [6.72, 2.2, 7.3], [6.72, 0.54, 7.36], [6.72, 4.35, 8.99], [6.72, 2.72, 8.95], [8.07, 2.19, 9.71], [8.07, 0.54, 9.71], [8.07, 4.37, 11.27], [8.07, 2.72, 11.27], [6.72, 2.18, 12.04], [6.72, 0.53, 12.04], [6.72, 4.37, 13.6], [6.72, 2.72, 13.6], [8.07, 2.18, 14.37], [8.07, 0.53, 14.37], [8.07, 4.37, 15.92], [8.07, 2.72, 15.92], [6.72, 2.18, 16.7], [6.72, 0.53, 16.7], [6.72, 4.38, 18.26], [6.73, 2.72, 18.26], [5.38, 2.19, 18.98], [5.38, 0.54, 19.0], [8.05, 4.38, 20.62], [0.0, 2.72, 20.64], [6.71, 2.12, 21.16], [6.68, 0.58, 21.34], [8.06, 8.59, 6.88], [8.06, 7.11, 6.66], [6.72, 6.56, 7.3], [6.72, 4.9, 7.36], [6.72, 8.72, 8.99], [6.72, 7.09, 8.95], [8.07, 6.56, 9.71], [8.07, 4.9, 9.71], [8.07, 8.73, 11.27], [8.07, 7.08, 11.27], [6.72, 6.55, 12.04], [6.72, 4.9, 12.04], [6.72, 8.73, 13.6], [6.72, 7.08, 13.6], [8.07, 6.55, 14.37], [8.07, 4.9, 14.37], [8.07, 8.73, 15.92], [8.07, 7.08, 15.92], [6.72, 6.55, 16.7], [6.72, 4.9, 16.7], [6.73, 0.0, 18.25], [6.73, 7.08, 18.25], [5.38, 6.53, 18.98], [5.38, 4.9, 19.01], [0.01, 0.01, 20.66], [8.04, 7.09, 20.64], [6.69, 6.42, 21.19], [6.73, 4.92, 21.29], [1.41, 0.35, 44.57], [3.78, 0.36, 44.32], [7.1, 0.36, 44.32], [7.45, 6.91, 42.85], [7.45, 2.54, 42.85], [5.43, 2.55, 41.3], [5.43, 6.9, 41.3], [1.4, 0.36, 39.94], [5.43, 0.36, 39.94], [3.42, 0.36, 38.4], [7.45, 0.36, 38.4], [7.45, 6.91, 37.02], [7.45, 2.54, 37.02], [5.43, 2.54, 35.49], [5.43, 6.91, 35.49], [1.4, 0.36, 34.11], [5.43, 0.36, 34.11], [3.42, 0.36, 32.58], [7.45, 0.36, 32.58], [7.45, 6.91, 31.2], [7.45, 2.54, 31.2], [5.43, 2.54, 29.67], [5.43, 6.91, 29.67], [1.4, 0.36, 28.29], [5.43, 0.36, 28.29], [3.42, 0.35, 26.76], [7.45, 0.36, 26.76], [7.43, 6.92, 25.35], [3.43, 6.92, 25.34], [5.43, 2.78, 23.78], [5.44, 6.72, 23.76], [5.42, 0.38, 23.3], [5.44, 4.72, 44.57], [7.81, 4.73, 44.32], [3.07, 4.73, 44.32], [3.42, 2.54, 42.85], [3.42, 6.91, 42.85], [1.4, 6.92, 41.3], [1.4, 2.53, 41.3], [5.43, 4.73, 39.94], [1.4, 4.73, 39.94], [7.45, 4.73, 38.4], [3.42, 4.73, 38.4], [3.42, 2.54, 37.02], [3.42, 6.91, 37.02], [1.4, 6.91, 35.49], [1.4, 2.54, 35.49], [5.43, 4.73, 34.11], [1.4, 4.73, 34.11], [7.45, 4.73, 32.58], [3.42, 4.73, 32.58], [3.42, 2.54, 31.2], [3.42, 6.91, 31.2], [1.4, 6.91, 29.67], [1.4, 2.54, 29.67], [5.43, 4.73, 28.29], [1.4, 4.73, 28.29], [7.46, 4.73, 26.75], [3.41, 4.73, 26.74], [3.44, 2.53, 25.36], [7.42, 2.53, 25.37], [1.4, 7.13, 23.76], [1.39, 2.32, 23.79], [1.4, 4.71, 23.5]], "largest_force_eV_per_A": 0.016}, "notes_on_the_results": {"warnings": ["InP's bare levels, and so the dipole, are those of its partly filled plane, and may be far from a real surface's. So may the line-up, where the crystals hardly bond.", "The comparison with measurements was made on an earlier build than this pair's runs, and wasn't repeated on theirs."], "why_null": "Values of other_endings, bare_ionisation_energy_eV, bare_electron_affinity_eV, work_of_separation_J_per_m2 and interface_dipole_eV that aren't known to be sound are left out."}, "run_times": ["structure search with the learned potential PET-MAD and D3 (232 atoms): 436 s on 16 vCPUs (Intel Xeon).", "r²SCAN+rVV10 potentials and edges of a bulk crystal in our DFT code, 2 runs (2 to 4 atoms): 3 to 13 s each on 16 vCPUs (AMD EPYC, Intel Xeon).", "HSE06 band edges of a bulk crystal in our DFT code, 2 runs (2 to 4 atoms): 4 to 19 s each on 16 vCPUs (AMD EPYC, Intel Xeon).", "r²SCAN+rVV10 relaxation of a slab in our DFT code, 5 runs (64 to 232 atoms): 68 to 474 s each on 16 vCPUs (Intel Xeon).", "r²SCAN+rVV10 single point of a slab in our DFT code, 5 runs (64 to 232 atoms): 71 to 744 s each on 16 vCPUs (Intel Xeon).", "structure search with the learned potential PET-MAD and D3 (232 atoms): 677 s on 16 vCPUs (AMD EPYC).", "r²SCAN+rVV10 single point of a slab in our DFT code, 2 runs (232 atoms): 126 to 152 s each on 32 vCPUs (AMD EPYC, Intel Xeon).", "r²SCAN+rVV10 single point of a slab in our DFT code, 3 runs (64 to 168 atoms): 74 to 172 s each on 16 vCPUs (Intel Xeon).", "potentials and band edges of a bulk crystal in our DFT code, in r²SCAN+rVV10, 2 runs (2 to 4 atoms): 3 to 7 s each on 16 vCPUs (AMD EPYC, Intel Xeon).", "r²SCAN+rVV10 relaxation of a slab in our DFT code (232 atoms): 267 s on 16 vCPUs (AMD EPYC).", "r²SCAN+rVV10 relaxation of a slab in our DFT code (64 atoms): 90 s on 8 vCPUs (Intel Xeon).", "HSE06 band edges of BeO, at listed points and over the zone, in our DFT code (4 atoms): 6 s on 16 vCPUs (AMD EPYC).", "HSE06 band edges of InP, at listed points and over the zone, in our DFT code (2 atoms): 7 s on 16 vCPUs (AMD EPYC)."]}